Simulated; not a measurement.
{"reaction": "In(CH3)3 + TiCl4 → In(CH3)2Cl + Ti(CH3)Cl3", "what": "Exchange of ligands in the gas: CH3 on In changes places with Cl on the Ti of TiCl4.", "about": "One reaction of two uncharged molecules in the gas. The first is a precursor for atomic layer or chemical vapour deposition, a fragment of one or the product of its earlier exchanges, and the other a co-reactant, etchant, by-product or radical that it may meet. Such reactions run where doses overlap, and are only analogues of those on a surface. The reaction was listed by rule, so the same pair may react faster in another way, and its molecules may never have been made. Each is taken as a monomer, though some, such as BH3 and many of Al's, dimerise. Formulas show which atoms are joined, and no multiple bonds.", "method": {"program": "PySCF 2.15.1, in Gaussian basis sets with density fitting. Elements beyond Kr have scalar-relativistic core potentials, and lighter ones no relativity.", "search": "The learned potential OrbMol-v2 searched each molecule's shapes, conformers and spins. It sought the path from random guesses with the bonds half made, and by drawing the free molecules together, and followed each saddle down on both sides. Isomers of one complex are taken to interconvert freely.", "structures": "The lowest few forms of each molecule and the lowest path's saddles were relaxed in ωB97X-D3(BJ), in def2-TZVP with def2-SVP on C and H. So were that path's intermediates, and the reactants' complex and the deepest one where the potential binds them by over 34 kJ/mol, in one whole spin. That functional also gave the harmonic vibrations (by finite differences), the dipoles, the Mayer bond orders and the Hirshfeld charges, whose free atoms are spherical, spin-restricted Hartree–Fock ones.", "energies": "Single points on those structures in def2-TZVPD, with no counterpoise correction. ωB97M-V is the main method, and each molecule has the spin that is lowest in it. Open shells are unrestricted, and so is a singlet saddle, pair's complex or molecule with a partly filled d shell, where ωB97X-D3(BJ) finds that lower. Those states were tested for stability only in that functional, from which the others start. The d⁰ molecules of Cr, Ru and Os were tested too, unless a doubt says otherwise, but are taken as open shells only where all four functionals prefer that by 8 kJ/mol or more, since exact exchange favours it. Other singlet molecules are restricted and untested. r²SCAN has no exact exchange, and usually puts barriers too low. Spin–orbit coupling is left out, but for the levels of free O, OH and halogen atoms, which are from separate first-order PBE0 runs in our DFT code.", "CCSD(T)": "On restricted Hartree–Fock orbitals with a frozen core, in def2-TZVPP, plus MP2's change on going to def2-QZVPP. It isn't extrapolated to a complete basis. Transition metals' outer s and p shells, and the d shells of Ga to Br and In to I, are correlated in these valence bases with no counterpoise correction, which overbinds their saddles and complexes (by up to 26 kJ/mol, or 39%, in a few tests in MP2).", "thermal_terms": "Ideal gases at 1 bar, of rigid rotors with unscaled harmonic vibrations, each in one conformer. The entropy of modes under about 100 cm⁻¹ is damped by Grimme's formula. All the methods share these terms.", "rates": "Transition-state theory from the free reactants over each saddle, with Eckart's tunnelling. That is in series with their meeting, as hard spheres 5 Å across, and with the products' parting, by detailed balance with such a meeting (or for a single product, with its falling apart at kT/h). They're forward rates, in the limit of high pressure, with any complex in a steady state. An error of 10 kJ/mol changes one eightfold at 300 °C. The shared entropies' error can be tenfold too, and isn't in the spread."}, "known_errors": ["Against measurements on small molecules, ωB97M-V missed three of our five marks. Its reaction enthalpies are off by 7 kJ/mol on average (8%) in 27 cases with no transition metal, which passed, and by 20 (24%) in 14 with one, which missed. Its 16 rates of abstraction are off threefold on average, which passed. Its 12 other rates are off twentyfold, and their changes between like cases by 106%, which missed. The worst are its only two of transition metals: Ti(NMe2)4 with NH3 is ten million times too slow, for no known reason, and Fe(CO)4 with H2, which changes spin, 20,000 times too fast. Its 20 activation energies are off by 7 kJ/mol (42%), which missed. In that order CCSD(T), which lacks that Ti case, is off by 6%, 16%, elevenfold, eightfold and 21%. Four more cases have no calculated rate. Nearly all the rates are of silanes and germanes, and none is of Mo, W, Ru, Rh or Ir, nor of an exchange between centres, a silylation, an addition to an oxo or a transfer of O.", "In 47 random cases with a rate, most of them small, a separate search from other random starts gave one over ten times higher in 1 (2%), by 300,000 times, and over ten times lower in 2.", "DFT refines only the potential's lowest saddle for a stage, unless that fails. "], "molecules": {"In(CH3)3": {"spin": "singlet", "reacting_bonds": ["In–C 2.15 Å, order 1.03"], "charges_e": ["In +0.60"], "dipole_D": 0.01, "symmetry_number": 6}, "TiCl4": {"spin": "singlet", "reacting_bonds": ["Ti–Cl 2.16 Å, order 1.20"], "dipole_D": 0.0, "symmetry_number": 12}, "In(CH3)2Cl": {"spin": "singlet", "reacting_bonds": ["In–Cl 2.36 Å, order 0.92"], "charges_e": ["In +0.62"], "dipole_D": 3.84, "symmetry_number": 2}, "Ti(CH3)Cl3": {"spin": "singlet", "reacting_bonds": ["Ti–C 2.01 Å, order 1.20"], "dipole_D": 1.74, "symmetry_number": 3}}, "reaction_enthalpy_at_298_K_kJ_mol": {"ωB97M-V": -15.1, "PW6B95-D3(BJ)": -9.2, "PBE0-D3(BJ)": -8.2, "r²SCAN-D4": -3.7, "CCSD(T)": -4.2, "range": "11.4 kJ/mol, 141% of their mean size", "signs": "agree"}, "of_which_zero_point_kJ_mol": 0.5, "reaction_entropy_at_298_K_J_mol_K": 5.8, "ωB97M-V_reaction_free_energy_at_1_bar_kJ_mol": {"100 °C": -17.6, "200 °C": -18.7, "300 °C": -19.9, "400 °C": -21.2}, "paths": [{"whole_spin": "singlet", "tries": 128, "path": "The lowest found. A lower one may exist.", "stages": [{"saddle_between": "the reactants' complex and an intermediate with both the old and the new bonds, by descents in DFT", "imaginary_mode_cm-1": "83i", "enthalpy_over_the_free_reactants_at_298_K_kJ_mol": {"ωB97M-V": 1.4, "PW6B95-D3(BJ)": -4.0, "PBE0-D3(BJ)": 0.7, "r²SCAN-D4": -0.9, "range": "5.4 kJ/mol, of values near zero", "signs": "too near zero to tell"}, "of_which_zero_point_kJ_mol": 5.6, "entropy_at_298_K_J_mol_K": -183.1, "parting": ["In–C 2.19 Å, order 0.86", "Ti–Cl 2.23 Å, order 0.99"], "forming": ["In–Cl 2.75 Å, order 0.19", "Ti–C 2.98 Å, order 0.18"], "charge_on_the_first_reactants_atoms_e": -0.07, "structure_Å": "In 0.00 0.00 0.00; C 0.54 0.97 1.89; H 0.23 0.13 2.54; H 0.03 1.84 2.34; H 1.62 1.08 2.02; C -2.01 0.06 -0.75; H -2.73 0.22 0.06; H -2.12 0.90 -1.46; H -2.26 -0.87 -1.27; C 1.50 -1.44 -0.54; H 1.39 -2.35 0.07; H 2.51 -1.03 -0.37; H 1.42 -1.73 -1.60; Ti 0.30 3.40 0.19; Cl 1.08 2.09 -1.44; Cl 0.20 5.22 -0.97; Cl 1.73 3.99 1.70; Cl -1.77 3.22 0.77"}], "lowest_complexes_found": [{"what": "the products' complex", "enthalpy_over_the_free_reactants_at_298_K_kJ_mol": {"ωB97M-V": -77.1, "PW6B95-D3(BJ)": -73.0, "PBE0-D3(BJ)": -70.0, "r²SCAN-D4": -63.5, "range": "13.6 kJ/mol, 19% of their mean size", "signs": "agree"}, "entropy_at_298_K_J_mol_K": -164.5, "parting": ["In–C 5.04 Å, order 0.00", "Ti–Cl 2.46 Å, order 0.63"], "forming": ["In–Cl 2.54 Å, order 0.43", "Ti–C 2.04 Å, order 1.21"], "other_bonds_between_the_two": ["In–Cl 2.58 Å, order 0.41"], "charge_on_the_first_reactants_atoms_e": 0.22}]}], "rates": {"°C": [100, 200, 300, 400], "log10_rate_constant_cm3_per_molecule_and_s": {"ωB97M-V": [-16.2, -16.0, -15.9, -15.7], "PW6B95-D3(BJ)": [-15.5, -15.4, -15.4, -15.3], "PBE0-D3(BJ)": [-16.1, -16.0, -15.8, -15.7], "r²SCAN-D4": [-15.9, -15.8, -15.7, -15.6], "range": [0.7, 0.6, 0.5, 0.4]}, "ωB97M-V_log10_chance_per_collision": [-6.6, -6.5, -6.3, -6.2], "ωB97M-V_limited_at_300_°C_by": "a saddle", "ωB97M-V_tunnelling_factor_at_the_highest_saddle": [1.0, 1.0, 1.0, 1.0]}, "doubts": ["Some of these results are doubtful; see the notes after them."], "notes_on_the_results": {"doubts": ["In DFT the singlet path stops at an intermediate, and the rest of the way wasn't followed, so a higher saddle may have been missed.", "Its highest saddle lies below the free reactants in electronic energy, where transition-state theory overstates the rate. No barrier was sought on the way into the complex before it."]}, "run_times": ["search over shapes, conformers and spins, with the learned potential OrbMol-v2, 4 runs (5 to 13 atoms): 17 to 24 s each on 4 vCPUs (AMD EPYC, Intel Xeon).", "ωB97X-D3(BJ) relaxations and vibrations, and single points in four functionals, in PySCF, 2 runs (10 to 13 atoms): 224 to 356 s each on 4 vCPUs (AMD EPYC).", "ωB97X-D3(BJ) relaxations and vibrations, and single points in four functionals, in PySCF, 2 runs (5 to 8 atoms): 186 to 237 s each on 8 vCPUs (AMD EPYC).", "search for a reaction's path, with the learned potential OrbMol-v2, 2 runs (18 atoms): 512 to 648 s each on 16 vCPUs (AMD EPYC).", "ωB97X-D3(BJ) saddle search and vibrations, and single points in four functionals, in PySCF (18 atoms): 4,957 s on 16 vCPUs (Intel Xeon).", "ωB97X-D3(BJ) relaxation of a complex, its vibrations, and single points in four functionals, in PySCF (18 atoms): 1,897 s on 16 vCPUs (AMD EPYC).", "CCSD(T) in a triple-zeta basis, and MP2 in that and a quadruple-zeta one, in PySCF, 4 runs (5 to 13 atoms): 387 to 796 s each on 8 vCPUs (AMD EPYC)."]}